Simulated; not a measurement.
{"solid": "Ta3Br7", "about": "A crystal that was tested as a rival to conductors in their atomic layer deposition. It may be unstable, or no solid at these temperatures. It was relaxed from a database's structure, with no shaking. No other forms were searched, so this needn't be the lowest or the usual one.", "method": "Plane-wave PAW DFT, with no Hubbard U or spin–orbit coupling. rev-vdW-DF2 made the structures, and the other functionals are single points on those. Each energy had a search for lower electronic states, and is extrapolated to no smearing. optB88-vdW is close kin to rev-vdW-DF2, so their agreement shows little, and RPBE has no dispersion, which leaves layered and molecular crystals strained or unbound. Every functional's thermal terms come from rev-vdW-DF2's harmonic phonons (by phonopy), at a fixed volume, with no electronic, magnetic or configurational entropy. Melting, sublimation and other changes of phase are ignored.", "lab_check": "This sort of solid hasn't been checked against measurements here.", "formation_in_eV_an_atom": {"from": "solid Ta and Br₂ as an ideal gas at 1 bar", "static_energy": {"rev-vdW-DF2": -1.102, "r²SCAN+rVV10": -1.238, "optB88-vdW": -1.17, "RPBE": -0.841}, "agreement_on_that": "The methods agree on the sign, and range over 0.40 eV an atom, or 36% of their mean.", "enthalpy_at_298_K": {"rev-vdW-DF2": -1.088, "r²SCAN+rVV10": -1.223, "optB88-vdW": -1.156, "RPBE": -0.826}, "free_energy_at_200_°C": {"rev-vdW-DF2": -0.799, "r²SCAN+rVV10": -0.934, "optB88-vdW": -0.866, "RPBE": -0.537}, "free_energy_at_300_°C": {"rev-vdW-DF2": -0.74, "r²SCAN+rVV10": -0.875, "optB88-vdW": -0.807, "RPBE": -0.478}, "free_energy_at_400_°C": {"rev-vdW-DF2": -0.681, "r²SCAN+rVV10": -0.817, "optB88-vdW": -0.749, "RPBE": -0.42}}, "in_rev-vdW-DF2": {"space_group": "Cmce (64)", "volume_in_Å³_an_atom": 27.56, "shortest_distances_in_Å": {"Br–Ta": 2.587, "Ta–Ta": 2.859}, "structure": {"cell": {"a_Å": 9.743, "b_Å": 9.743, "c_Å": 11.629, "alpha": 90.0, "beta": 90.0, "gamma": 86.914}, "fractional_positions": "Ta 0.6245 0.3755 0.9121; Ta 0.8755 0.1245 0.4121; Ta 0.1245 0.8755 0.5879; Ta 0.3755 0.6245 0.0879; Ta 0.4526 0.3382 0.1080; Ta 0.0474 0.1618 0.6080; Ta 0.1618 0.0474 0.3920; Ta 0.3382 0.4526 0.8920; Ta 0.5474 0.6618 0.8920; Ta 0.9526 0.8382 0.3920; Ta 0.8382 0.9526 0.6080; Ta 0.6618 0.5474 0.1080; Br 0.3917 0.1083 0.2500; Br 0.1083 0.3917 0.7500; Br 0.6083 0.8917 0.7500; Br 0.8917 0.6083 0.2500; Br 0.6093 0.1401 0.0142; Br 0.8907 0.3599 0.5142; Br 0.3599 0.8907 0.4858; Br 0.1401 0.6093 0.9858; Br 0.3907 0.8599 0.9858; Br 0.1093 0.6401 0.4858; Br 0.6401 0.1093 0.5142; Br 0.8599 0.3907 0.0142; Br 0.6393 0.3607 0.2701; Br 0.8607 0.1393 0.7701; Br 0.1393 0.8607 0.2299; Br 0.3607 0.6393 0.7299; Br 0.7561 0.7561 0.0000; Br 0.7439 0.7439 0.5000; Br 0.2439 0.2439 0.0000; Br 0.2561 0.2561 0.5000; Br 0.5297 0.7198 0.2470; Br 0.9703 0.7802 0.7470; Br 0.7802 0.9703 0.2530; Br 0.7198 0.5297 0.7530; Br 0.4703 0.2802 0.7530; Br 0.0297 0.2198 0.2530; Br 0.2198 0.0297 0.7470; Br 0.2802 0.4703 0.2470"}, "phonons": {"atoms_in_the_supercell": 40, "highest_in_cm⁻¹_with_no_LO–TO_splitting": 247, "zero_point_energy_in_eV_an_atom": 0.025, "entropy_at_298_K_in_J/K_a_mole_of_formula_units": 392.0}}, "Kohn–Sham_gap_in_eV_on_the_k-mesh,_which_can_miss_the_band_edges_or_a_crossing": {"rev-vdW-DF2": 1.23, "r²SCAN+rVV10": 1.32, "optB88-vdW": 1.23, "RPBE": 1.28}, "run_times": ["rev-vdW-DF2 relaxation of a crystal (40 atoms): 20 s on 16 vCPUs (AMD EPYC).", "rev-vdW-DF2 single point, with a search for lower electronic states (40 atoms): 31 s on 16 vCPUs (AMD EPYC).", "r²SCAN+rVV10 single point, with a search for lower electronic states (40 atoms): 134 s on 16 vCPUs (AMD EPYC).", "optB88-vdW single point, with a search for lower electronic states (40 atoms): 40 s on 16 vCPUs (AMD EPYC).", "RPBE single point, with a search for lower electronic states (40 atoms): 24 s on 16 vCPUs (AMD EPYC).", "rev-vdW-DF2 forces for phonopy's finite displacements, in the DFT code (40 atoms): 203 s on 16 vCPUs (AMD EPYC)."]}